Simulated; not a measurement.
{"formula": "RbTiSe3", "space_group": "P-1", "property": "effective masses", "method": {"name": "r²SCAN+rVV10 without spin–orbit coupling or phonons, as the bare bands' conductivity masses, averaged over each edge's carriers at 300 K", "program": "The DFT code and BoltzTraP2 26.3.1"}, "notes": ["A carrier's mass is the harmonic mean over directions.", "The distance to the next band is the least at one k-point, among the states within 0.1 eV of the edge.", "Coordinates of k are in the reciprocal axes of the conventional cell."], "caution": "Some of these results are doubtful; see the notes after them.", "values": {"electron_mass_mₑ": 1.6, "electron_masses_by_direction_mₑ": {"at 8° from a": 0.78, "at 10° from the normal to the ab plane": 1.8, "at 8° from the normal to the ac plane": 20}, "electron_density_of_states_mass_mₑ": 3.3, "effective_density_of_conduction_states_at_300_K_per_cm3": 1.5e+20, "conduction_bottom_at": "zone-boundary point k = (0.5, 0, −0.5)", "distance_to_the_next_conduction_band_eV": 0.2, "hole_mass_mₑ": 1.0, "hole_masses_by_direction_mₑ": {"at 18° from the normal to the ab plane": 0.5, "at 10° from b": 1.2, "at 22° from [11−1]": 9.1}, "hole_density_of_states_mass_mₑ": 1.6, "effective_density_of_valence_states_at_300_K_per_cm3": 5e+19, "valence_top_at": "zone-boundary point k = (0.5, −0.5, 0)", "distance_to_the_next_valence_band_eV": 0.32}, "structure": {"cell": {"a": 6.517, "b": 6.661, "c": 8.076, "alpha": 93.68, "beta": 113.93, "gamma": 110.39}, "sites": [["Rb", "2i", 0.2277, 0.1776, 0.3735], ["Ti", "2i", 0.2216, 0.5086, 0.9318], ["Se", "2i", 0.199, 0.6118, 0.6313], ["Se", "2i", 0.2306, 0.6842, 0.2133], ["Se", "2i", 0.3398, 0.2058, 0.9713]], "relaxed_in": "r²SCAN+rVV10", "starting_structure": "a guess, made by putting other elements into another crystal's structure, and relaxing or resizing it with learned potentials"}, "ground_state": {"method": "r²SCAN+rVV10", "program": "dft", "energy_above_hull_meV_per_atom": 12, "magnetic_order": "none"}, "notes_on_the_results": {"notes": ["The gap of these bands, 0.82 eV, is well under HSE06's with spin–orbit coupling, 1.41, so their edges may be other states than the real ones, or have other shapes.", "The remaining notes are on the crystal's structure and ground state.", "At its size, the gap in r²SCAN+rVV10 is typically 20 to 40% too narrow, by our tests, and can be under half the real one."], "on_the_method": {"known_error": "These bands' gap is far from HSE06's, which our tests don't cover, and a light band's mass can then be off by a factor of two or more."}}, "run_times": {"this_property": ["r²SCAN+rVV10 single point with band energies, 5 runs (10 atoms, 80 k-points): from 13 s (bands at 106 k-points) to 33 s (bands at 320 k-points) on 16 vCPUs (Intel Xeon), summing to 1.8 min.", "BoltzTraP2, band interpolation and Boltzmann transport (10 atoms, 4 bands, 620 irreducible k-points): 8 s on 4 vCPUs (AMD EPYC).", "Together these used 29 vCPU-minutes."]}}